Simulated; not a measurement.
{"formula": "Sr2AgF6", "space_group": "Cmce", "property": "a calculation that gave no result", "of": {"calculation": "magnetocrystalline anisotropy", "settings": {"functional": "r2SCAN", "self-consistent": false}}, "method": {"name": "magnetocrystalline anisotropy, for the crystal as relaxed in r²SCAN", "program": "dft"}, "notes": ["The remaining notes are on the crystal's structure and ground state.", "r²SCAN can choose the wrong magnetic order, or give one to a crystal that really has none."], "caution": "The crystal's structure or ground state is in some doubt; see the notes after the results.", "structure": {"cell": {"a": 16.994, "b": 5.766, "c": 5.763}, "sites": [["Ag", "4a", 0, 0, 0], ["Sr", "8d", 0.3349, 0, 0], ["F", "8e", 0.25, 0.2439, 0.25], ["F", "16g", 0.0849, 0.1859, 0.8136]], "relaxed_in": "r²SCAN", "starting_structure": "a guess, made by putting other elements into another crystal's structure, and relaxing or resizing it with learned potentials"}, "ground_state": {"method": "r²SCAN", "program": "dft", "energy_above_hull_meV_per_atom": 3, "magnetic_order": "ferromagnetic", "kind_of_order_is_decided_in_this_method": false}, "notes_on_the_results": {"notes": ["The anisotropy is not settled, since the spins' response to spin–orbit coupling could not be solved in second variation. Self-consistent runs, which don't need that response, weren't made.", "The remaining notes are on the crystal's structure and ground state.", "The magnetic order is undecided, since the lowest states are too close to rank with confidence.", "Without a U, the gap in r²SCAN of a compound with moments on an open d shell can be several times too narrow."]}, "run_times": {"this_calculation": ["r²SCAN single point with force-theorem magnetic anisotropy, stopped by an error (18 atoms, 36 k-points, spin-polarised): 28 s on 16 vCPUs (AMD EPYC).", "r²SCAN single point (18 atoms, 36 k-points, spin-polarised): 29 s on 4 vCPUs (AMD EPYC).", "pymatgen, Ewald sums of magnetic dipoles: 2 s on 4 vCPUs (AMD EPYC).", "Together these used 9.5 vCPU-minutes."]}}